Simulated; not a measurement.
{"material": "Pnma CaZrO₃(100) on Cmc2₁ Bi₂GeO₅(110)", "family": "junctions of semiconductors and insulators", "design": {"substrate": "Bi2GeO5", "film": "CaZrO3", "fit": 1}, "method": "One abrupt interface between two stoichiometric slabs in vacuum, at 0 K, with the film strained to the substrate. Indices are on the axes of each space group's standard setting. Each crystal was relaxed beforehand in r²SCAN+rVV10 in VASP. The learned potential PET-MAD ranked its faces and endings, and with D3 chose the arrangement, and but for magnetic metals and some other magnets set the film's thinning and inner displacements and each slab's far face, which DFT holds as they are. r²SCAN+rVV10 in our DFT code (PAW, 480 eV, dipole correction) relaxed up to 6 Å on each side of the interface, and the same atoms of each slab alone, for up to three pairs of endings. The values are those of the pair with the highest work of separation less the cost of its two cuts, which is the potential's less what the bare slabs gain in DFT. Band edges are those of the unstrained bulk crystals in HSE06, plus any spin–orbit shift, lined up by the atoms' potentials in each slab's middle, and followed to the interface along any field there. The spin–orbit shifts of Bi₂GeO₅ are HSE06's own, on that build. They're how far the whole zone's edges move, against the mean potential, when the coupling is turned on. The spin–orbit shifts of CaZrO₃ are from r²SCAN in VASP.", "check_against_measurements": {"summary": "The valence offsets were compared with published measurements on 103 pairs, whatever face was measured, and the conduction offsets on 40, many of them derived from measured gaps. They were 0.91 and 0.93 eV off (root mean square). Half of the valence offsets were within 0.38 eV, but 19 missed by over 1 eV, and the worst by 3.9 eV. Sorted afterwards, those with a face that is said to be made neutral by a partly filled plane, or with a warning of a field, did no better than predicting no change, and those with a gap of over 6 eV were about 1.2 eV off. The work and the dipole are unchecked. About a fifth of the library was added after this comparison: most of its magnets, ordered alloys and semimetals, every crystal of over 24 atoms, and those with Pr, Nd or a noble gas.", "properties": {"valence offset": {"bar": "missed, with a mean error in a change of 0.92 eV, against a bar of 0.35 and 1.76 for predicting no change", "least_change_taken_as_resolved": "0.95 eV"}, "conduction offset": {"bar": "missed, with a mean error in a change of 0.70 eV, against a bar of 0.35 and 1.42 for predicting no change", "least_change_taken_as_resolved": "0.95 eV"}}}, "known_limit": "Our DFT code often warns that a k-mesh, which is shifted off Γ, lacks the crystal's symmetry. For 107 bulk crystals with that warning, the HSE06 gaps were within 0.1 eV of VASP's. Its effect on the slabs is untested.", "warnings": ["Nothing tests how far the two crystals would react in time, or whether this interface could be grown. Other faces, endings or oxygen contents can give very different values."], "caution": "Some of these results are doubtful; see the notes after them.", "substrate": {"formula": "Bi2GeO5", "space_group": "Cmc2_1", "lattice_lengths_A": [15.671, 5.484, 5.356], "face": "(110)", "cells_in_the_ending": 1, "outer_planes_before_relaxing": "BiO, O₃ at 1.0 Å, Ge at 1.3 Å, BiO at 1.8 Å", "on_the_relaxed_bare_face": "each element's outermost atom lies at a depth of 0.0 Å for Bi, 0.4 Å for O and 1.7 Å for Ge", "hse06_gap_eV": 3.43, "r2scan_rvv10_gap_without_spin_orbit_coupling_eV": 2.92, "spin_orbit_coupling_included": true, "bare_ionisation_energy_eV": 6.01, "bare_electron_affinity_eV": 2.58}, "film": {"formula": "CaZrO3", "space_group": "Pnma", "lattice_lengths_A": [5.766, 7.999, 5.572], "face": "(100)", "cells_in_the_ending": 1, "outer_planes_before_relaxing": "O₂, CaO at 0.9 Å, Zr₂O at 1.2 Å, Ca at 1.5 Å", "on_the_relaxed_bare_face": "each element's outermost atom lies at a depth of 0.0 Å for O, 0.7 Å for Ca and 0.9 Å for Zr", "note": "The lattice lengths are the unstrained crystal's, and the bare levels the strained film's.", "hse06_gap_eV": 5.63, "r2scan_rvv10_gap_without_spin_orbit_coupling_eV": 4.57, "spin_orbit_coupling_included": true, "bare_ionisation_energy_eV": 7.41, "bare_electron_affinity_eV": 1.77}, "fit": "1 cell of CaZrO₃(100) on 1 of Bi₂GeO₅(110), with [001] along [001], in 44.5 Å² and 134 atoms; the film is strained by +3.8% and −3.9% in the plane and +0.6% along its normal", "values": {"valence_offset_eV": -0.7, "conduction_offset_eV": 1.5, "work_of_separation_J_per_m2": 1.59, "shortest_distance_across_A": 2.08, "interface_dipole_eV": 0.7, "alignment": "straddling (type I), with the lower conduction edge in Bi₂GeO₅ and the higher valence edge in Bi₂GeO₅"}, "standard_errors": {}, "definitions": {"valence_offset_eV": "The film's valence edge less the substrate's.", "conduction_offset_eV": "The film's conduction edge less the substrate's.", "work_of_separation_J_per_m2": "The energy to part the interface into two relaxed slabs, with the film still strained.", "shortest_distance_across_A": "The shortest distance between an atom of the substrate and one of the film.", "interface_dipole_eV": "How far joining raises the film's levels against the substrate's, from where a common vacuum level puts them."}, "search": ["the learned potential PET-MAD, with D3's dispersion, relaxed 32 placings, and has a work of separation of 1.65 J/m² for this one", "Bi₂GeO₅ ends, before relaxing and in one cell of its face, in BiO, O₃ at 1.0 Å, Ge at 1.3 Å, BiO at 1.8 Å", "CaZrO₃ ends, before relaxing and in one cell of its face, in O₂, CaO at 0.9 Å, Zr₂O at 1.2 Å, Ca at 1.5 Å"], "other_endings": [], "bonding": "shortest distance across 2.08 Å (O–Bi, the film's atom first); contacts within 1.17 times their covalent radii and 0.7 Å of both atoms' shortest: O–Bi 4.5 per nm² at 2.08–2.21 Å, Zr–O 4.5 per nm² at 2.23–2.27 Å, Ca–O 2.2 per nm² at 2.69 Å", "structure": {"cell_A": [[5.356, 0.0, 0.0], [0.0, 8.301, 0.0], [0.0, 0.0, 53.76]], "symbols": "Bi O O O O Ge Bi O O Bi Ge O O O O Bi Bi O O O O Ge Bi O O Bi Ge O O O O Bi Bi O O O O Ge Bi O O Bi Ge O O O O Bi Bi O O O O Ge Bi O O Bi Ge O O O O Bi O O Ca O Zr Zr O Ca O O O O Ca O Zr Zr O Ca O O O O Ca O Zr Zr O Ca O O O O Ca O Zr Zr O Ca O O O O Ca O Zr Zr O Ca O O O O Ca O Zr Zr O Ca O O O O Ca O Zr Zr O Ca O O", "substrate_atoms": 64, "positions_from_the_learned_potential_A": [[4.97, 4.07, 6.72], [3.48, 5.55, 7.1], [3.79, 2.5, 7.3], [0.7, 3.33, 8.33], [3.19, 8.28, 8.4], [2.99, 6.58, 8.41], [5.09, 1.25, 8.53], [1.25, 6.26, 8.71], [3.91, 5.92, 9.81], [2.48, 3.51, 9.8], [0.28, 6.04, 10.21], [0.79, 4.55, 10.9], [4.15, 1.88, 10.32], [1.45, 1.79, 10.52], [0.46, 7.4, 11.26], [2.66, 0.08, 11.39], [5.35, 2.53, 12.07], [3.13, 3.69, 12.1], [4.14, 0.83, 12.96], [1.46, 0.8, 13.06], [3.13, 6.56, 13.11], [2.84, 4.87, 13.34], [0.02, 7.51, 13.75], [1.13, 4.69, 13.84], [3.81, 4.37, 14.77], [2.69, 1.54, 14.87], [0.17, 4.19, 15.28], [0.45, 2.5, 15.51], [4.14, 8.26, 15.56], [1.46, 8.22, 15.66], [0.45, 5.37, 16.51], [2.69, 6.51, 16.61], [0.02, 0.73, 17.18], [3.13, 1.88, 17.28], [4.14, 7.32, 18.14], [1.46, 7.29, 18.23], [3.13, 4.75, 18.28], [2.84, 3.06, 18.51], [0.02, 5.7, 18.92], [1.13, 2.88, 19.02], [3.81, 2.55, 19.95], [2.69, 8.03, 20.04], [0.17, 2.38, 20.45], [0.45, 0.69, 20.69], [4.14, 6.45, 20.73], [1.46, 6.41, 20.83], [0.45, 3.53, 21.71], [2.66, 4.74, 21.82], [0.02, 7.2, 22.37], [3.11, 8.27, 22.5], [4.15, 5.54, 23.28], [1.45, 5.51, 23.45], [3.13, 2.76, 23.51], [2.9, 1.07, 23.78], [5.35, 4.01, 24.12], [1.27, 0.76, 24.5], [3.94, 0.55, 25.2], [2.65, 6.3, 25.64], [0.19, 0.64, 25.93], [0.6, 7.56, 26.91], [4.0, 4.62, 25.81], [1.34, 4.74, 26.19], [0.37, 2.03, 26.97], [2.58, 3.05, 26.14], [1.43, 6.89, 47.03], [1.43, 2.5, 47.04], [2.16, 4.69, 46.36], [4.46, 0.54, 46.49], [5.06, 2.53, 46.16], [5.06, 6.86, 46.16], [5.2, 4.69, 46.17], [2.25, 0.55, 46.04], [3.3, 6.29, 45.03], [3.29, 3.09, 45.03], [0.51, 7.21, 44.39], [0.52, 2.17, 44.4], [4.77, 4.69, 43.68], [2.78, 0.54, 43.59], [2.27, 2.62, 43.33], [2.27, 6.77, 43.33], [1.68, 4.69, 43.15], [5.03, 0.54, 42.94], [3.87, 6.26, 42.15], [3.88, 3.12, 42.15], [1.22, 7.25, 41.57], [1.22, 2.14, 41.57], [2.34, 4.69, 40.76], [4.37, 0.54, 40.65], [4.91, 2.62, 40.42], [4.91, 6.77, 40.42], [0.1, 4.69, 40.19], [2.13, 0.54, 40.08], [3.26, 6.29, 39.28], [3.26, 3.1, 39.28], [0.58, 7.25, 38.67], [0.58, 2.13, 38.67], [4.81, 4.69, 37.86], [2.78, 0.54, 37.75], [2.24, 2.62, 37.52], [2.24, 6.77, 37.52], [1.69, 4.69, 37.29], [5.02, 0.54, 37.19], [3.89, 6.29, 36.38], [3.89, 3.1, 36.38], [1.22, 7.25, 35.77], [1.22, 2.14, 35.77], [2.34, 4.69, 34.96], [4.37, 0.54, 34.85], [4.91, 2.62, 34.62], [4.91, 6.77, 34.62], [0.1, 4.69, 34.39], [2.13, 0.54, 34.29], [3.26, 6.29, 33.48], [3.26, 3.1, 33.48], [0.56, 7.22, 32.86], [0.62, 2.09, 32.93], [4.82, 4.74, 32.03], [2.77, 0.51, 31.96], [2.23, 2.63, 31.74], [2.24, 6.8, 31.74], [1.72, 4.68, 31.49], [5.01, 0.56, 31.37], [3.88, 6.34, 30.53], [3.99, 2.97, 30.72], [1.21, 7.17, 29.95], [1.16, 2.04, 30.06], [2.27, 4.9, 29.17], [4.42, 0.52, 29.07], [4.92, 2.7, 28.92], [4.88, 6.77, 28.75], [0.02, 4.7, 28.82], [2.2, 0.49, 28.65], [3.12, 6.59, 27.77], [3.0, 2.92, 28.18]], "relaxed_positions_A": [[4.97, 4.07, 6.72], [3.48, 5.55, 7.1], [3.79, 2.5, 7.3], [0.7, 3.33, 8.33], [3.19, 8.28, 8.4], [2.99, 6.58, 8.41], [5.09, 1.25, 8.53], [1.25, 6.26, 8.71], [3.91, 5.92, 9.81], [2.48, 3.51, 9.8], [0.28, 6.04, 10.21], [0.79, 4.55, 10.9], [4.15, 1.88, 10.32], [1.45, 1.79, 10.52], [0.46, 7.4, 11.26], [2.66, 0.08, 11.39], [5.35, 2.53, 12.07], [3.13, 3.69, 12.1], [4.14, 0.83, 12.96], [1.46, 0.8, 13.06], [3.13, 6.56, 13.11], [2.84, 4.87, 13.34], [0.02, 7.51, 13.75], [1.13, 4.69, 13.84], [3.81, 4.37, 14.77], [2.69, 1.54, 14.87], [0.17, 4.19, 15.28], [0.45, 2.5, 15.51], [4.14, 8.26, 15.56], [1.46, 8.22, 15.66], [0.45, 5.37, 16.51], [2.69, 6.51, 16.61], [0.02, 0.73, 17.18], [3.13, 1.88, 17.28], [4.14, 7.32, 18.14], [1.46, 7.29, 18.23], [3.13, 4.75, 18.28], [2.84, 3.06, 18.51], [0.02, 5.7, 18.92], [1.13, 2.88, 19.02], [3.81, 2.55, 19.95], [2.69, 8.03, 20.04], [0.17, 2.38, 20.45], [0.45, 0.69, 20.69], [4.14, 6.45, 20.73], [1.46, 6.41, 20.83], [0.44, 3.55, 21.69], [2.67, 4.76, 21.82], [0.03, 7.21, 22.37], [3.08, 8.25, 22.47], [4.16, 5.54, 23.29], [1.45, 5.52, 23.45], [3.11, 2.76, 23.51], [2.89, 1.06, 23.75], [5.37, 4.01, 24.11], [1.27, 0.75, 24.49], [3.95, 0.51, 25.14], [2.67, 6.28, 25.61], [0.19, 0.63, 25.9], [0.59, 7.56, 26.89], [4.01, 4.6, 25.8], [1.36, 4.7, 26.14], [0.34, 2.05, 26.92], [2.61, 3.02, 26.14], [1.43, 6.9, 47.03], [1.43, 2.51, 47.03], [2.16, 4.7, 46.36], [4.46, 0.55, 46.48], [5.06, 2.54, 46.16], [5.06, 6.87, 46.15], [5.2, 4.7, 46.16], [2.25, 0.56, 46.04], [3.29, 6.3, 45.02], [3.29, 3.1, 45.03], [0.51, 7.22, 44.39], [0.51, 2.18, 44.39], [4.77, 4.7, 43.68], [2.78, 0.55, 43.59], [2.27, 2.62, 43.33], [2.27, 6.78, 43.33], [1.67, 4.7, 43.15], [5.03, 0.55, 42.94], [3.87, 6.27, 42.14], [3.87, 3.13, 42.15], [1.21, 7.26, 41.56], [1.21, 2.15, 41.56], [2.34, 4.7, 40.76], [4.37, 0.55, 40.65], [4.91, 2.63, 40.42], [4.91, 6.78, 40.42], [0.1, 4.7, 40.19], [2.13, 0.55, 40.08], [3.25, 6.3, 39.27], [3.25, 3.11, 39.27], [0.58, 7.26, 38.66], [0.58, 2.14, 38.67], [4.81, 4.7, 37.86], [2.78, 0.55, 37.75], [2.23, 2.63, 37.52], [2.23, 6.78, 37.52], [1.69, 4.7, 37.29], [5.01, 0.55, 37.18], [3.89, 6.3, 36.37], [3.89, 3.11, 36.37], [1.21, 7.26, 35.76], [1.21, 2.15, 35.77], [2.34, 4.7, 34.96], [4.37, 0.55, 34.85], [4.91, 2.63, 34.62], [4.91, 6.78, 34.62], [0.1, 4.7, 34.39], [2.13, 0.55, 34.28], [3.25, 6.3, 33.47], [3.25, 3.11, 33.47], [0.55, 7.23, 32.84], [0.61, 2.1, 32.91], [4.81, 4.75, 32.03], [2.77, 0.53, 31.94], [2.23, 2.64, 31.73], [2.24, 6.81, 31.74], [1.72, 4.69, 31.49], [5.01, 0.57, 31.36], [3.87, 6.36, 30.52], [3.98, 3.0, 30.7], [1.2, 7.18, 29.94], [1.16, 2.06, 30.04], [2.28, 4.9, 29.19], [4.43, 0.53, 29.05], [4.93, 2.71, 28.91], [4.89, 6.77, 28.74], [0.03, 4.71, 28.8], [2.21, 0.5, 28.65], [3.12, 6.59, 27.76], [2.99, 2.94, 28.18]], "largest_force_eV_per_A": 0.024}, "notes_on_the_results": {"warnings": ["The comparison with measurements had no search of the whole zone, and took every spin–orbit shift from r²SCAN, so it doesn't test how the edges of Bi₂GeO₅ are found here."]}, "run_times": ["structure search with the learned potential PET-MAD and D3 (134 atoms): 439 s on 16 vCPUs (Intel Xeon).", "r²SCAN+rVV10 potentials and edges of a bulk crystal in our DFT code, 2 runs (16 to 20 atoms): 6 to 19 s each on 16 vCPUs (AMD EPYC).", "HSE06 band edges of a bulk crystal in our DFT code (16 atoms): 34 s on 16 vCPUs (Intel Xeon).", "HSE06 band edges of a bulk crystal in our DFT code (20 atoms): 22 s on 60 vCPUs (AMD EPYC).", "r²SCAN+rVV10 relaxation of a slab in our DFT code, 3 runs (64 to 134 atoms): 56 to 394 s each on 16 vCPUs (AMD EPYC, Intel Xeon).", "r²SCAN+rVV10 single point of a slab in our DFT code, 3 runs (64 to 134 atoms): 52 to 255 s each on 16 vCPUs (Intel Xeon).", "HSE06 band edges of Bi₂GeO₅, at listed points and over the zone, in our DFT code (16 atoms): 24 s on 16 vCPUs (Intel Xeon).", "HSE06 band edges of Bi₂GeO₅ over the zone, without and with spin–orbit coupling, each started from r²SCAN, in our DFT code (16 atoms): 368 s on 16 vCPUs (Intel Xeon).", "HSE06 band edges of CaZrO₃, at listed points and over the zone, in our DFT code (20 atoms): 17 s on 16 vCPUs (AMD EPYC)."]}